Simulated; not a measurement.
{"formula": "MoNi6Au", "space_group": "P4/mmm", "property": "Bader charges", "method": {"name": "r²SCAN, with Bader's analysis of the density", "program": "our DFT code", "known_error": "In our tests on over 100 crystals, our DFT code's and VASP's mean charges of an element differed by 0.01 e in the median, and by about 0.3 e at most, in perchlorates, where our DFT code's match a calculation with all the electrons."}, "notes": ["Sites are numbered by element in the order of the structure's list, and are given only where an element's atoms differ by 0.05 e or more.", "A Bader charge is not an oxidation state: in a salt it's usually smaller, and in an alloy it also counts how the atoms share the space.", "Our own script averages the atoms' charges, and gives any maximum of the density on a bond between two like atoms of a non-metal or metalloid to those atoms.", "Electrons between the atoms, as in an electride, count as an atom's unless the density has a maximum there.", "The values leave out spin–orbit coupling."], "caution": "The crystal's structure or ground state is in some doubt; see the notes after the results.", "structure": {"cell": {"a": 3.621, "c": 7.245}, "sites": [["Mo", "1a", 0, 0, 0], ["Ni", "1c", 0.5, 0.5, 0], ["Ni", "1d", 0.5, 0.5, 0.5], ["Ni", "4i", 0, 0.5, 0.2372], ["Au", "1b", 0, 0, 0.5]], "relaxed_in": "r²SCAN", "starting_structure": "a guess, made by putting other elements into a known structure and scaling its cell"}, "values": {"mean_charges_e": {"Mo": 0.82, "Ni": -0.04, "Au": -0.56}, "charges_of_unlike_sites_e": {"Ni1": -0.22, "Ni2": 0.18, "Ni3": -0.05}, "mean_basin_volumes_Å3": {"Mo": 12.6, "Ni": 10.9, "Au": 17.0}}, "ground_state": {"method": "r²SCAN", "program": "our DFT code", "energy_above_hull_meV_per_atom": 47, "magnetic_order": "antiferromagnetic", "kind_of_order_is_decided_in_this_method": false}, "notes_on_the_results": {"notes": ["The remaining notes are on the crystal's structure and ground state.", "The magnetic order is undecided, since the lowest states are too close to rank with confidence. DFT often gives a metal weak moments that the real one lacks, so this one's may not be real."]}, "run_times": {"this_property": ["Our DFT code, r²SCAN single point with Bader charges (16 atoms, 484 k-points, spin-polarised): 40 s on 16 vCPUs (AMD EPYC)."]}}